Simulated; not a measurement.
{"reaction": "Ta(CH3O)5 + SiH2Cl2 → Ta(CH3O)4Cl + SiH2ClOCH3", "what": "Exchange of ligands in the gas: CH3O on Ta changes places with Cl on the Si of SiH2Cl2.", "about": "One reaction of two uncharged molecules in the gas. The first is a precursor for atomic layer or chemical vapour deposition, a fragment of one or the product of its earlier exchanges, and the other a co-reactant, etchant, by-product or radical that it may meet. Such reactions run where doses overlap, and are only analogues of those on a surface. The reaction was listed by rule, so the same pair may react faster in another way, and its molecules may never have been made. Each is taken as a monomer, though some, such as BH3 and many of Al's, dimerise. Formulas show which atoms are joined, and no multiple bonds.", "method": {"program": "PySCF 2.15.1, in Gaussian basis sets with density fitting. Elements beyond Kr have scalar-relativistic core potentials, and lighter ones no relativity.", "search": "The learned potential OrbMol-v2 searched each molecule's shapes, conformers and spins. It sought the path from random guesses with the bonds half made, and by drawing the free molecules together, and followed each saddle down on both sides. Isomers of one complex are taken to interconvert freely.", "structures": "The lowest few forms of each molecule and the lowest path's saddles were relaxed in ωB97X-D3(BJ), in def2-TZVP with def2-SVP on C and H. So were that path's intermediates, and the reactants' complex and the deepest one where the potential binds them by over 34 kJ/mol, in one whole spin. That functional also gave the harmonic vibrations (by finite differences), the dipoles, the Mayer bond orders and the Hirshfeld charges, whose free atoms are spherical, spin-restricted Hartree–Fock ones.", "energies": "Single points on those structures in def2-TZVPD, with no counterpoise correction. ωB97M-V is the main method, and each molecule has the spin that is lowest in it. Open shells are unrestricted, and so is a singlet saddle, pair's complex or molecule with a partly filled d shell, where ωB97X-D3(BJ) finds that lower. Those states were tested for stability only in that functional, from which the others start. The d⁰ molecules of Cr, Ru and Os were tested too, unless a doubt says otherwise, but are taken as open shells only where all four functionals prefer that by 8 kJ/mol or more, since exact exchange favours it. Other singlet molecules are restricted and untested. r²SCAN has no exact exchange, and usually puts barriers too low. Spin–orbit coupling is left out, but for the levels of free O, OH and halogen atoms, which are from separate first-order PBE0 runs in our DFT code.", "thermal_terms": "Ideal gases at 1 bar, of rigid rotors with unscaled harmonic vibrations, each in one conformer. The entropy of modes under about 100 cm⁻¹ is damped by Grimme's formula. All the methods share these terms.", "rates": "Transition-state theory from the free reactants over each saddle, with Eckart's tunnelling. That is in series with their meeting, as hard spheres 5 Å across, and with the products' parting, by detailed balance with such a meeting (or for a single product, with its falling apart at kT/h). They're forward rates, in the limit of high pressure, with any complex in a steady state. An error of 10 kJ/mol changes one eightfold at 300 °C. The shared entropies' error can be tenfold too, and isn't in the spread."}, "known_errors": ["Against measurements on small molecules, ωB97M-V missed three of our five marks. Its reaction enthalpies are off by 7 kJ/mol on average (8%) in 27 cases with no transition metal, which passed, and by 20 (24%) in 14 with one, which missed. Its 16 rates of abstraction are off threefold on average, which passed. Its 12 other rates are off twentyfold, and their changes between like cases by 106%, which missed. The worst are its only two of transition metals: Ti(NMe2)4 with NH3 is ten million times too slow, for no known reason, and Fe(CO)4 with H2, which changes spin, 20,000 times too fast. Its 20 activation energies are off by 7 kJ/mol (42%), which missed. In that order CCSD(T), which lacks that Ti case, is off by 6%, 16%, elevenfold, eightfold and 21%. Four more cases have no calculated rate. Nearly all the rates are of silanes and germanes, and none is of Mo, W, Ru, Rh or Ir, nor of an exchange between centres, a silylation, an addition to an oxo or a transfer of O.", "In 47 random cases with a rate, most of them small, a separate search from other random starts gave one over ten times higher in 1 (2%), by 300,000 times, and over ten times lower in 2.", "DFT refines only the potential's lowest saddle for a stage, unless that fails. "], "molecules": {"Ta(CH3O)5": {"spin": "singlet", "reacting_bonds": ["Ta–O 1.92 Å, order 1.05"], "charges_e": ["Ta +0.87"], "dipole_D": 1.15, "symmetry_number": 1}, "SiH2Cl2": {"spin": "singlet", "reacting_bonds": ["Si–Cl 2.04 Å, order 1.18"], "charges_e": ["Si +0.35"], "dipole_D": 1.23, "symmetry_number": 2}, "Ta(CH3O)4Cl": {"spin": "singlet", "reacting_bonds": ["Ta–Cl 2.39 Å, order 0.93"], "charges_e": ["Ta +0.82"], "dipole_D": 2.04, "symmetry_number": 2}, "SiH2ClOCH3": {"spin": "singlet", "reacting_bonds": ["Si–O 1.63 Å, order 1.20"], "charges_e": ["Si +0.41"], "dipole_D": 1.58, "symmetry_number": 1}}, "reaction_enthalpy_at_298_K_kJ_mol": {"ωB97M-V": -44.7, "PW6B95-D3(BJ)": -47.4, "PBE0-D3(BJ)": -45.6, "r²SCAN-D4": -46.2, "range": "2.7 kJ/mol, 6% of their mean size", "signs": "agree"}, "of_which_zero_point_kJ_mol": 3.1, "reaction_entropy_at_298_K_J_mol_K": 3.2, "ωB97M-V_reaction_free_energy_at_1_bar_kJ_mol": {"100 °C": -45.9, "200 °C": -46.2, "300 °C": -46.5, "400 °C": -46.8}, "paths": [{"whole_spin": "singlet", "tries": 272, "path": "The lowest found. A lower one may exist.", "stages": [{"no_barrier": "On the potential the free reactants can fall together into an intermediate with both the old and the new bonds with no barrier. ωB97X-D3(BJ) single points at 19 places on that approach, from +4 to -69 kJ/mol over those molecules in their lowest spins, show none over 4 kJ/mol, though one between two of them wouldn't show, and that functional and basis tend to bind more than ωB97M-V does."}, {"saddle_between": "an intermediate with both the old and the new bonds and the products' complex, by descents on the potential, whose saddle is like this one", "imaginary_mode_cm-1": "105i", "enthalpy_over_the_free_reactants_at_298_K_kJ_mol": {"ωB97M-V": -37.8, "PW6B95-D3(BJ)": -40.6, "PBE0-D3(BJ)": -35.2, "r²SCAN-D4": -34.3, "range": "6.3 kJ/mol, 17% of their mean size", "signs": "agree"}, "of_which_zero_point_kJ_mol": 8.2, "entropy_at_298_K_J_mol_K": -208.7, "parting": ["Ta–O 2.18 Å, order 0.40", "Si–Cl 2.28 Å, order 0.72"], "forming": ["Ta–Cl 2.59 Å, order 0.46", "Si–O 1.81 Å, order 0.68"], "charge_on_the_first_reactants_atoms_e": 0.16, "structure_Å": "Ta 0.00 0.00 0.00; C -0.80 2.59 1.59; H -0.52 3.37 0.86; H -1.90 2.48 1.59; H -0.49 2.93 2.59; O -0.18 1.38 1.29; C -0.75 -1.16 -2.84; H -1.85 -1.13 -2.76; H -0.46 -2.11 -3.32; H -0.43 -0.32 -3.48; O -0.15 -1.07 -1.57; C 2.92 -0.46 -0.88; H 3.38 0.43 -1.32; H 2.53 -1.11 -1.68; H 3.69 -1.02 -0.31; O 1.88 -0.08 -0.01; C -0.75 -2.79 1.01; H -0.71 -3.10 -0.05; H 0.05 -3.32 1.55; H -1.72 -3.08 1.44; O -0.57 -1.40 1.13; C -3.13 -0.08 -0.08; H -3.08 -0.15 1.01; H -4.06 0.45 -0.37; H -3.14 -1.09 -0.51; O -2.00 0.64 -0.57; Cl -2.07 4.11 -2.25; Si -2.27 2.08 -1.64; H -2.61 1.39 -2.90; H -3.46 2.41 -0.81; Cl 0.00 1.97 -1.68"}], "lowest_complexes_found": [{"what": "the products' complex", "enthalpy_over_the_free_reactants_at_298_K_kJ_mol": {"ωB97M-V": -125.6, "PW6B95-D3(BJ)": -123.8, "PBE0-D3(BJ)": -115.8, "r²SCAN-D4": -114.9, "range": "10.7 kJ/mol, 9% of their mean size", "signs": "agree"}, "entropy_at_298_K_J_mol_K": -203.6, "parting": ["Ta–O 2.19 Å, order 0.40", "Si–Cl 3.56 Å, order 0.00"], "forming": ["Ta–Cl 2.42 Å, order 0.96", "Si–O 1.73 Å, order 0.79"], "other_bonds_between_the_two": ["O–Si 1.92 Å, order 0.51"], "charge_on_the_first_reactants_atoms_e": 0.32}, {"what": "an intermediate with both the old and the new bonds", "enthalpy_over_the_free_reactants_at_298_K_kJ_mol": {"ωB97M-V": -43.3, "PW6B95-D3(BJ)": -44.9, "PBE0-D3(BJ)": -40.8, "r²SCAN-D4": -38.5, "range": "6.4 kJ/mol, 15% of their mean size", "signs": "agree"}, "entropy_at_298_K_J_mol_K": -191.7, "parting": ["Ta–O 2.14 Å, order 0.47", "Si–Cl 2.18 Å, order 0.84"], "forming": ["Ta–Cl 2.65 Å, order 0.38", "Si–O 1.87 Å, order 0.58"], "charge_on_the_first_reactants_atoms_e": 0.14}]}], "rates": {"°C": [100, 200, 300, 400], "log10_rate_constant_cm3_per_molecule_and_s": {"ωB97M-V": [-12.0, -13.0, -13.6, -14.0], "PW6B95-D3(BJ)": [-11.7, -12.7, -13.3, -13.7], "PBE0-D3(BJ)": [-12.4, -13.3, -13.8, -14.2], "r²SCAN-D4": [-12.5, -13.4, -13.9, -14.2], "range": [0.8, 0.7, 0.6, 0.5]}, "ωB97M-V_log10_chance_per_collision": [-2.4, -3.4, -4.1, -4.5], "ωB97M-V_limited_at_300_°C_by": "a saddle", "ωB97M-V_tunnelling_factor_at_the_highest_saddle": [1.0, 1.0, 1.0, 1.0]}, "doubts": ["Some of these results are doubtful; see the notes after them."], "notes_on_the_results": {"doubts": ["Its highest saddle lies below the free reactants in electronic energy, where transition-state theory overstates the rate."]}, "run_times": ["search over shapes, conformers and spins, with the learned potential OrbMol-v2 (26 atoms): 218 s on 16 vCPUs (AMD EPYC).", "ωB97X-D3(BJ) relaxations and vibrations, and single points in four functionals, in PySCF, 2 runs (22 to 26 atoms): 1,996 to 2,160 s each on 16 vCPUs (AMD EPYC).", "search over shapes, conformers and spins, with the learned potential OrbMol-v2, 3 runs (5 to 22 atoms): 13 to 108 s each on 4 vCPUs (AMD EPYC, Intel Xeon).", "ωB97X-D3(BJ) relaxations and vibrations, and single points in four functionals, in PySCF, 2 runs (5 to 9 atoms): 66 to 140 s each on 4 vCPUs (AMD EPYC).", "search for a reaction's path, with the learned potential OrbMol-v2, 2 runs (31 atoms): 2,586 to 3,115 s each on 16 vCPUs (AMD EPYC).", "ωB97X-D3(BJ) single points along a path, in PySCF (31 atoms): 1,235 s on 32 vCPUs (AMD EPYC).", "ωB97X-D3(BJ) saddle search and vibrations, and single points in four functionals, in PySCF (31 atoms): 3,085 s on 32 vCPUs (AMD EPYC).", "ωB97X-D3(BJ) relaxation of a complex, its vibrations, and single points in four functionals, in PySCF, 2 runs (31 atoms): 4,432 to 6,218 s each on 32 vCPUs (AMD EPYC)."]}